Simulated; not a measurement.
{"reaction": "MoO2Cl2 + AlI3 → MoO2ClI + AlClI2", "what": "Exchange of ligands in the gas: Cl on Mo changes places with I on the Al of AlI3.", "about": "One reaction of two uncharged molecules in the gas. The first is a precursor for atomic layer or chemical vapour deposition, a fragment of one or the product of its earlier exchanges, and the other a co-reactant, etchant, by-product or radical that it may meet. Such reactions run where doses overlap, and are only analogues of those on a surface. The reaction was listed by rule, so the same pair may react faster in another way, and its molecules may never have been made. Each is taken as a monomer, though some, such as BH3 and many of Al's, dimerise. Formulas show which atoms are joined, and no multiple bonds.", "method": {"program": "PySCF 2.15.1, in Gaussian basis sets with density fitting. Elements beyond Kr have scalar-relativistic core potentials, and lighter ones no relativity.", "search": "The learned potential OrbMol-v2 searched each molecule's shapes, conformers and spins. It sought the path from random guesses with the bonds half made, and by drawing the free molecules together, and followed each saddle down on both sides. Isomers of one complex are taken to interconvert freely.", "structures": "The lowest few forms of each molecule and the lowest path's saddles were relaxed in ωB97X-D3(BJ), in def2-TZVP with def2-SVP on C and H. So were that path's intermediates, and the reactants' complex and the deepest one where the potential binds them by over 34 kJ/mol, in one whole spin. That functional also gave the harmonic vibrations (by finite differences), the dipoles, the Mayer bond orders and the Hirshfeld charges, whose free atoms are spherical, spin-restricted Hartree–Fock ones.", "energies": "Single points on those structures in def2-TZVPD, with no counterpoise correction. ωB97M-V is the main method, and each molecule has the spin that is lowest in it. Open shells are unrestricted, and so is a singlet saddle, pair's complex or molecule with a partly filled d shell, where ωB97X-D3(BJ) finds that lower. Those states were tested for stability only in that functional, from which the others start. The d⁰ molecules of Cr, Ru and Os were tested too, unless a doubt says otherwise, but are taken as open shells only where all four functionals prefer that by 8 kJ/mol or more, since exact exchange favours it. Other singlet molecules are restricted and untested. r²SCAN has no exact exchange, and usually puts barriers too low. Spin–orbit coupling is left out, but for the levels of free O, OH and halogen atoms, which are from separate first-order PBE0 runs in our DFT code.", "CCSD(T)": "On restricted Hartree–Fock orbitals with a frozen core, in def2-TZVPP, plus MP2's change on going to def2-QZVPP. It isn't extrapolated to a complete basis. Transition metals' outer s and p shells, and the d shells of Ga to Br and In to I, are correlated in these valence bases with no counterpoise correction, which overbinds their saddles and complexes (by up to 26 kJ/mol, or 39%, in a few tests in MP2).", "thermal_terms": "Ideal gases at 1 bar, of rigid rotors with unscaled harmonic vibrations, each in one conformer. The entropy of modes under about 100 cm⁻¹ is damped by Grimme's formula. All the methods share these terms.", "rates": "Transition-state theory from the free reactants over each saddle, with Eckart's tunnelling. That is in series with their meeting, as hard spheres 5 Å across, and with the products' parting, by detailed balance with such a meeting (or for a single product, with its falling apart at kT/h). They're forward rates, in the limit of high pressure, with any complex in a steady state. An error of 10 kJ/mol changes one eightfold at 300 °C. The shared entropies' error can be tenfold too, and isn't in the spread."}, "known_errors": ["Against measurements on small molecules, ωB97M-V missed three of our five marks. Its reaction enthalpies are off by 7 kJ/mol on average (8%) in 27 cases with no transition metal, which passed, and by 20 (24%) in 14 with one, which missed. Its 16 rates of abstraction are off threefold on average, which passed. Its 12 other rates are off twentyfold, and their changes between like cases by 106%, which missed. The worst are its only two of transition metals: Ti(NMe2)4 with NH3 is ten million times too slow, for no known reason, and Fe(CO)4 with H2, which changes spin, 20,000 times too fast. Its 20 activation energies are off by 7 kJ/mol (42%), which missed. In that order CCSD(T), which lacks that Ti case, is off by 6%, 16%, elevenfold, eightfold and 21%. Four more cases have no calculated rate. Nearly all the rates are of silanes and germanes, and none is of Mo, W, Ru, Rh or Ir, nor of an exchange between centres, a silylation, an addition to an oxo or a transfer of O.", "In 47 random cases with a rate, most of them small, a separate search from other random starts gave one over ten times higher in 1 (2%), by 300,000 times, and over ten times lower in 2.", "DFT refines only the potential's lowest saddle for a stage, unless that fails. "], "molecules": {"MoO2Cl2": {"spin": "singlet", "reacting_bonds": ["Mo–Cl 2.24 Å, order 1.00"], "charges_e": ["Mo +0.89"], "dipole_D": 1.02, "symmetry_number": 2}, "AlI3": {"spin": "singlet", "reacting_bonds": ["Al–I 2.43 Å, order 1.29"], "charges_e": ["Al +0.35"], "dipole_D": 0.01, "symmetry_number": 6}, "MoO2ClI": {"spin": "singlet", "reacting_bonds": ["Mo–I 2.57 Å, order 1.12"], "charges_e": ["Mo +0.82"], "dipole_D": 1.51, "symmetry_number": 1}, "AlClI2": {"spin": "singlet", "reacting_bonds": ["Al–Cl 2.07 Å, order 1.26"], "charges_e": ["Al +0.41"], "dipole_D": 0.55, "symmetry_number": 2}}, "reaction_enthalpy_at_298_K_kJ_mol": {"ωB97M-V": -9.8, "PW6B95-D3(BJ)": -11.0, "PBE0-D3(BJ)": -8.8, "r²SCAN-D4": -10.7, "CCSD(T)": -14.9, "range": "6.1 kJ/mol, 55% of their mean size", "signs": "agree"}, "of_which_zero_point_kJ_mol": -0.1, "reaction_entropy_at_298_K_J_mol_K": 17.3, "ωB97M-V_reaction_free_energy_at_1_bar_kJ_mol": {"100 °C": -16.4, "200 °C": -18.2, "300 °C": -20.2, "400 °C": -22.1}, "paths": [{"whole_spin": "singlet", "tries": 64, "path": "The lowest found. A lower one may exist.", "stages": [{"no_barrier": "On the potential the free reactants can fall together into an intermediate with both the old and the new bonds with no barrier. ωB97X-D3(BJ) single points at 22 places on that approach, from +1 to -97 kJ/mol over those molecules in their lowest spins, show none over 4 kJ/mol, though one between two of them wouldn't show, and that functional and basis tend to bind more than ωB97M-V does."}, {"no_barrier": "On the potential the free products can fall together into an intermediate with both the old and the new bonds with no barrier. ωB97X-D3(BJ) single points at 19 places on that approach, from +1 to -79 kJ/mol over those molecules in their lowest spins, show none over 4 kJ/mol, though one between two of them wouldn't show, and that functional and basis tend to bind more than ωB97M-V does."}], "lowest_complexes_found": [{"what": "the products' complex", "enthalpy_over_the_free_reactants_at_298_K_kJ_mol": {"ωB97M-V": -95.8, "PW6B95-D3(BJ)": -108.2, "PBE0-D3(BJ)": -100.6, "r²SCAN-D4": -100.2, "range": "12.4 kJ/mol, 12% of their mean size", "signs": "agree"}, "entropy_at_298_K_J_mol_K": -174.0, "parting": ["Mo–Cl 2.85 Å, order 0.39", "Al–I 4.24 Å, order 0.00"], "forming": ["Mo–I 2.54 Å, order 1.32", "Al–Cl 2.18 Å, order 0.84"], "other_bonds_between_the_two": ["O–Al 1.86 Å, order 0.65"], "charge_on_the_first_reactants_atoms_e": 0.01}, {"what": "the reactants' complex", "enthalpy_over_the_free_reactants_at_298_K_kJ_mol": {"ωB97M-V": -74.0, "PW6B95-D3(BJ)": -83.3, "PBE0-D3(BJ)": -79.5, "r²SCAN-D4": -75.2, "range": "9.3 kJ/mol, 12% of their mean size", "signs": "agree"}, "entropy_at_298_K_J_mol_K": -174.5, "parting": ["Mo–Cl 2.23 Å, order 1.13", "Al–I 2.53 Å, order 0.81"], "forming": ["Mo–I 3.13 Å, order 0.49", "Al–Cl 4.27 Å, order 0.00"], "other_bonds_between_the_two": ["O–Al 1.86 Å, order 0.63"], "charge_on_the_first_reactants_atoms_e": 0.15}, {"what": "an intermediate with both the old and the new bonds", "enthalpy_over_the_free_reactants_at_298_K_kJ_mol": {"ωB97M-V": -48.5, "PW6B95-D3(BJ)": -54.3, "PBE0-D3(BJ)": -51.4, "r²SCAN-D4": -39.7, "range": "14.6 kJ/mol, 30% of their mean size", "signs": "agree"}, "entropy_at_298_K_J_mol_K": -166.3, "parting": ["Mo–Cl 2.64 Å, order 0.48", "Al–I 2.62 Å, order 0.62"], "forming": ["Mo–I 2.74 Å, order 0.80", "Al–Cl 2.20 Å, order 0.80"], "charge_on_the_first_reactants_atoms_e": -0.02}]}], "rates": {"no_saddle": "The methods enter only by the reaction's free energy, so their agreement says nothing of the rate's error.", "°C": [100, 200, 300, 400], "log10_rate_constant_cm3_per_molecule_and_s": {"hard spheres": [-9.7, -9.7, -9.6, -9.6]}, "ωB97M-V_log10_chance_per_collision": [0.0, 0.0, 0.0, 0.0], "ωB97M-V_limited_at_300_°C_by": "the reactants' meeting, so this is only a ceiling, and the need to line up can make the real rate far lower"}, "run_times": ["search over shapes, conformers and spins, with the learned potential OrbMol-v2, 4 runs (4 to 5 atoms): 13 to 24 s each on 4 vCPUs (AMD EPYC).", "ωB97X-D3(BJ) relaxations and vibrations, and single points in four functionals, in PySCF, 4 runs (4 to 5 atoms): 91 to 254 s each on 8 vCPUs (AMD EPYC, Intel Xeon).", "search for a reaction's path, with the learned potential OrbMol-v2 (9 atoms): 159 s on 16 vCPUs (AMD EPYC).", "ωB97X-D3(BJ) single points along a path, in PySCF, 2 runs (9 atoms): 564 to 1,003 s each on 16 vCPUs (AMD EPYC).", "ωB97X-D3(BJ) relaxation of a complex, its vibrations, and single points in four functionals, in PySCF, 3 runs (9 atoms): 1,570 to 2,196 s each on 16 vCPUs (AMD EPYC).", "CCSD(T) in a triple-zeta basis, and MP2 in that and a quadruple-zeta one, in PySCF, 4 runs (4 to 5 atoms): 207 to 603 s each on 8 vCPUs (AMD EPYC)."]}